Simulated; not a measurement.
{"material": "Pnma YFeO₃(110) on R-3m Sr₃P₂O₈(0001)", "family": "junctions of semiconductors and insulators", "design": {"substrate": "Sr3P2O8", "film": "YFeO3", "fit": 1}, "method": "One abrupt interface between two stoichiometric slabs in vacuum, at 0 K, with the film strained to the substrate. Indices are on the axes of each space group's standard setting. Each crystal was relaxed beforehand in r²SCAN+rVV10 in VASP. The learned potential PET-MAD ranked its faces and endings, and with D3 chose the arrangement, and but for magnetic metals and some other magnets set the film's thinning and inner displacements and each slab's far face, which DFT holds as they are. r²SCAN+rVV10 in our DFT code (PAW, 480 eV, dipole correction) relaxed up to 6 Å on each side of the interface, and the same atoms of each slab alone, for up to three pairs of endings. The values are those of the pair with the highest work of separation less the cost of its two cuts, which is the potential's less what the bare slabs gain in DFT. Band edges are those of the unstrained bulk crystals in HSE06, plus any spin–orbit shift from r²SCAN in VASP, lined up by the atoms' potentials in each slab's middle, and followed to the interface along any field there.", "check_against_measurements": {"summary": "The valence offsets were compared with published measurements on 103 pairs, whatever face was measured, and the conduction offsets on 40, many of them derived from measured gaps. They were 0.91 and 0.93 eV off (root mean square). Half of the valence offsets were within 0.38 eV, but 19 missed by over 1 eV, and the worst by 3.9 eV. Sorted afterwards, those with a face that is said to be made neutral by a partly filled plane, or with a warning of a field, did no better than predicting no change, and those with a gap of over 6 eV were about 1.2 eV off. The work and the dipole are unchecked. About a fifth of the library was added after this comparison: most of its magnets, ordered alloys and semimetals, every crystal of over 24 atoms, and those with Pr, Nd or a noble gas.", "properties": {"valence offset": {"bar": "missed, with a mean error in a change of 0.92 eV, against a bar of 0.35 and 1.76 for predicting no change", "least_change_taken_as_resolved": "0.95 eV"}, "conduction offset": {"bar": "missed, with a mean error in a change of 0.70 eV, against a bar of 0.35 and 1.42 for predicting no change", "least_change_taken_as_resolved": "0.95 eV"}}}, "known_limit": "Our DFT code often warns that a k-mesh, which is shifted off Γ, lacks the crystal's symmetry. For 107 bulk crystals with that warning, the HSE06 gaps were within 0.1 eV of VASP's. Its effect on the slabs is untested.", "warnings": ["HSE06 can miss a magnet's gap by over 1 eV. It makes those of iron(III)'s and chromium(III)'s oxides too wide, and those of manganese(II)'s compounds too narrow.", "Nothing tests how far the two crystals would react in time, or whether this interface could be grown. Other faces, endings or oxygen contents can give very different values."], "caution": "Some of these results are doubtful; see the notes after them.", "substrate": {"formula": "Sr3P2O8", "space_group": "R-3m", "lattice_lengths_A": [5.363, 5.363, 19.742], "face": "(0001)", "cells_in_the_ending": 1, "outer_planes_before_relaxing": "Sr, O₃ at 0.5 Å, P at 1.1 Å, SrO₂ at 2.5 Å", "on_the_relaxed_bare_face": "each element's outermost atom lies at a depth of 0.0 Å for Sr, 0.4 Å for O and 0.9 Å for P", "hse06_gap_eV": 7.53, "r2scan_rvv10_gap_without_spin_orbit_coupling_eV": 6.48, "spin_orbit_coupling_included": true, "bare_ionisation_energy_eV": 5.42, "bare_electron_affinity_eV": -2.12}, "film": {"formula": "YFeO3", "space_group": "Pnma", "lattice_lengths_A": [5.588, 7.568, 5.253], "face": "(110)", "cells_in_the_ending": 1, "outer_planes_before_relaxing": "Y, O₂ at 0.4 Å, O at 0.8 Å, Fe₂ at 1.4 Å (the cut goes through a plane of O₄, and leaves it partly filled, with O₂)", "on_the_relaxed_bare_face": "each element's outermost atom lies at a depth of 0.0 Å for O, 0.0 Å for Y and 1.1 Å for Fe", "space_group_note": "The group is that without the spins. The cell was relaxed in a magnetic order of lower symmetry.", "note": "The lattice lengths are the unstrained crystal's, and the bare levels the strained film's.", "hse06_gap_eV": 3.63, "r2scan_rvv10_gap_without_spin_orbit_coupling_eV": 1.64, "spin_orbit_coupling_included": false, "bare_ionisation_energy_eV": 5.91, "bare_electron_affinity_eV": 2.28}, "fit": "1 cell of YFeO₃(110) on 2 of Sr₃P₂O₈(0001), with [001] along [1-210], in 49.8 Å² and 178 atoms; the film is strained by +2.1% and −1.3% in the plane and −0.4% along its normal", "values": {"valence_offset_eV": 0.81, "conduction_offset_eV": -3.1, "work_of_separation_J_per_m2": 1.44, "shortest_distance_across_A": 2.3, "interface_dipole_eV": 1.3, "alignment": "straddling (type I), with the lower conduction edge in YFeO₃ and the higher valence edge in YFeO₃"}, "standard_errors": {}, "definitions": {"valence_offset_eV": "The film's valence edge less the substrate's.", "conduction_offset_eV": "The film's conduction edge less the substrate's.", "work_of_separation_J_per_m2": "The energy to part the interface into two relaxed slabs, with the film still strained.", "shortest_distance_across_A": "The shortest distance between an atom of the substrate and one of the film.", "interface_dipole_eV": "How far joining raises the film's levels against the substrate's, from where a common vacuum level puts them."}, "search": ["the learned potential PET-MAD, with D3's dispersion, relaxed 32 placings of 2 pairs of endings, and has a work of separation of 1.44 J/m² for this one", "Sr₃P₂O₈ ends, before relaxing and in one cell of its face, in Sr, O₃ at 0.5 Å, P at 1.1 Å, SrO₂ at 2.5 Å", "YFeO₃ ends, before relaxing and in one cell of its face, in Y, O₂ at 0.4 Å, O at 0.8 Å, Fe₂ at 1.4 Å (the cut goes through a plane of O₄, and leaves it partly filled, with O₂)", "the potential has no spin, and was given Ga in place of Fe"], "other_endings": ["in the same DFT with YFeO₃ ending in O₂, YO at 0.6 Å, Fe₂ at 1.3 Å, YO at 2.0 Å (the cut goes through a plane of YO₃, and leaves it partly filled, with O₂), which ranks 0.23 J/m² behind: valence offset +0.23 eV, conduction offset −3.68 eV, dipole +1.90 eV and work of separation 1.18 J/m², with a bare ionisation energy of 7.08 eV for YFeO₃ and Y–O nearest across (its joined cell's furthest atom, of O, moved 1.65 Å; less sure, for a rearranged joined cell and the start of a reaction or of mixing)"], "bonding": "shortest distance across 2.30 Å (Y–O, the film's atom first); contacts within 1.17 times their covalent radii and 0.7 Å of both atoms' shortest: Y–O 6.0 per nm² at 2.30–2.71 Å, O–Sr 6.0 per nm² at 2.47–2.51 Å", "magnetism": ["bulk YFeO₃ is antiferromagnetic, with 4.0 µB on Fe, which came lowest from 4 collinear starts in VASP's r²SCAN before it was relaxed, by 82 meV for each magnetic atom; longer and non-collinear orders weren't tried, and the real crystal's may differ", "in our DFT code's spheres, which differ from VASP's, its magnetic atoms nearest the interface have 3.4 to 3.7 µB on Fe, against 3.5 to 3.6 µB on Fe at the bare face; inside the slab they have 3.8 µB on Fe", "YFeO₃'s cells are counted as magnetic ones, and its slab's moments needn't cancel", "YFeO₃'s edges leave out spin–orbit coupling", "with spins started as in the bulk, the joined cell has 0.0 µB, and its parts 0.0"], "moments_of_the_structures_atoms_bohr_magnetons": [0.0, -0.0, -0.0, -0.0, -0.0, -0.0, 0.0, 0.0, 0.0, 0.0, -0.0, 0.0, 0.0, 0.0, -0.0, -0.0, -0.0, 0.0, -0.0, 0.0, 0.0, -0.0, 0.0, -0.0, 0.0, 0.0, 0.0, 0.0, 0.0, 0.0, 0.0, 0.0, 0.0, 0.0, -0.0, 0.0, 0.0, 0.0, 0.0, 0.0, -0.0, -0.0, -0.0, -0.0, -0.0, 0.0, -0.0, -0.0, -0.0, -0.0, -0.0, 0.0, 0.0, -0.0, -0.0, -0.0, -0.0, -0.0, 0.0, 0.0, 0.0, 0.0, 0.0, 0.0, 0.0, 0.0, 0.0, 0.0, 0.0, 0.0, 0.0, 0.0, 0.0, 0.0, 0.0, -0.0, 0.0, 0.0, -0.0, -0.22, -0.15, -0.22, -3.57, -3.43, 0.06, 0.0, -0.04, -0.03, -0.08, -0.08, -0.01, -0.06, 3.73, 3.75, 0.02, -0.0, 0.01, -0.03, -0.02, -0.03, -0.0, -0.0, -3.77, -3.75, -0.01, 0.0, 0.0, 0.01, 0.0, 0.01, -0.0, 0.01, 3.77, 3.79, 0.01, -0.0, 0.0, -0.01, 0.01, -0.0, 0.0, -0.01, -3.77, -3.79, -0.01, 0.0, -0.0, 0.0, -0.01, 0.0, -0.0, 0.01, 3.77, 3.79, 0.01, -0.0, 0.0, -0.0, 0.01, -0.0, 0.0, -0.01, -3.77, -3.79, -0.01, 0.0, -0.01, -0.0, -0.02, -0.0, -0.0, 0.01, 3.79, 3.79, 0.0, 0.0, 0.05, 0.03, 0.03, -0.01, -0.0, -0.03, -3.75, -3.75, 0.07, 0.0, 0.09, 0.1, 0.03, 0.03, 0.0, 0.0, 3.67, 3.45, 0.16, 0.11, 0.18, 0.0], "structure": {"cell_A": [[5.363, 0.0, 0.0], [0.0, 9.289, 0.0], [0.0, 0.0, 56.0]], "symbols": "Sr O O O P O Sr O P O O O Sr Sr O O O P O Sr O P O O O Sr Sr O O O P O Sr O P O O O Sr Sr O O O P O Sr O P O O O Sr Sr O O O P O Sr O P O O O Sr Sr O O O P O Sr O P O O O Sr Y O O O Fe Fe O Y O O O O Y O Fe Fe O Y O O O O Y O Fe Fe O Y O O O O Y O Fe Fe O Y O O O O Y O Fe Fe O Y O O O O Y O Fe Fe O Y O O O O Y O Fe Fe O Y O O O O Y O Fe Fe O Y O O O O Y O Fe Fe O Y O O O O Y O Fe Fe O O O Y", "substrate_atoms": 78, "positions_from_the_learned_potential_A": [[0.0, 9.29, 7.05], [3.94, 2.27, 7.43], [1.43, 2.28, 7.42], [2.67, 0.1, 7.41], [2.68, 1.55, 7.96], [5.36, 9.28, 9.36], [0.0, 3.1, 9.36], [2.68, 1.54, 9.5], [5.36, 9.29, 10.89], [1.42, 3.92, 11.4], [3.94, 3.91, 11.4], [0.0, 1.46, 11.4], [2.68, 1.55, 11.93], [-0.0, 3.1, 13.48], [1.26, 0.73, 14.02], [4.11, 0.73, 14.02], [2.68, 3.19, 14.02], [2.68, 4.64, 14.54], [0.0, 3.1, 15.91], [2.68, 1.55, 15.99], [2.68, 4.64, 16.07], [0.0, 3.1, 17.44], [4.11, 2.37, 17.97], [1.26, 2.37, 17.97], [-0.0, 4.55, 17.97], [2.68, 4.64, 18.51], [2.68, 1.55, 20.06], [1.26, 3.83, 20.63], [4.11, 3.83, 20.51], [5.36, 1.64, 20.59], [5.34, 3.1, 21.1], [2.51, 1.64, 22.47], [0.1, 9.23, 22.61], [5.22, 3.12, 22.62], [2.69, 1.58, 23.99], [1.49, 0.84, 24.63], [3.96, 0.84, 24.39], [2.69, 3.03, 24.55], [0.06, 2.88, 24.99], [2.68, 4.64, 7.05], [1.26, 6.91, 7.43], [4.12, 6.93, 7.42], [5.35, 4.75, 7.41], [5.36, 6.19, 7.96], [2.68, 4.64, 9.36], [2.68, 7.75, 9.36], [5.36, 6.18, 9.5], [2.68, 4.64, 10.89], [4.1, 8.56, 11.4], [1.26, 8.56, 11.4], [2.68, 6.1, 11.4], [5.36, 6.19, 11.93], [2.68, 7.74, 13.48], [3.94, 5.37, 14.02], [1.42, 5.37, 14.02], [-0.0, 7.84, 14.02], [5.36, 9.29, 14.54], [2.68, 7.74, 15.91], [5.36, 6.19, 15.99], [5.36, 9.29, 16.07], [2.68, 7.74, 17.44], [1.42, 7.02, 17.97], [3.94, 7.02, 17.97], [2.68, 9.19, 17.97], [-0.0, 9.29, 18.51], [5.36, 6.19, 20.06], [3.94, 8.47, 20.65], [1.42, 8.46, 20.54], [2.67, 6.29, 20.61], [2.66, 7.75, 21.12], [5.15, 6.13, 22.57], [2.83, 4.64, 22.56], [2.55, 7.77, 22.65], [0.04, 6.17, 24.09], [4.24, 5.38, 24.79], [1.39, 5.51, 24.44], [5.36, 7.6, 24.62], [2.64, 7.89, 25.08], [0.26, 2.03, 48.88], [1.05, 4.09, 48.95], [3.4, 2.05, 48.8], [5.01, 9.2, 48.47], [3.35, 0.45, 47.77], [0.47, 5.21, 47.69], [1.39, 1.58, 47.11], [2.86, 3.38, 47.03], [2.54, 8.26, 47.0], [4.87, 6.5, 46.78], [2.04, 5.45, 46.65], [5.05, 3.77, 46.63], [0.43, 8.58, 46.5], [4.1, 1.26, 46.19], [0.35, 2.19, 45.54], [3.14, 6.82, 45.81], [1.96, 3.17, 44.98], [0.49, 5.16, 44.78], [0.96, 0.57, 44.66], [4.16, 8.11, 44.59], [1.5, 7.17, 44.53], [3.66, 5.44, 44.4], [3.15, 0.82, 44.21], [4.69, 2.84, 44.02], [3.08, 3.81, 43.44], [0.4, 8.45, 43.44], [1.43, 4.76, 42.82], [3.01, 6.73, 42.62], [2.5, 2.19, 42.5], [4.73, 0.47, 42.33], [2.05, 8.78, 42.31], [5.18, 7.06, 42.15], [0.32, 2.52, 42.03], [4.11, 4.49, 41.82], [0.4, 5.45, 41.2], [3.08, 0.8, 41.2], [2.05, 6.4, 40.59], [0.48, 8.37, 40.38], [0.99, 3.83, 40.26], [4.12, 2.11, 40.09], [1.44, 1.13, 40.07], [3.67, 8.7, 39.91], [3.16, 4.16, 39.79], [4.74, 6.13, 39.58], [3.08, 7.08, 38.97], [0.4, 2.44, 38.96], [1.43, 8.04, 38.35], [3.01, 0.72, 38.14], [2.5, 5.47, 38.02], [4.73, 3.75, 37.85], [2.05, 2.77, 37.83], [5.18, 1.05, 37.67], [0.32, 5.8, 37.55], [4.11, 7.77, 37.34], [0.4, 8.73, 36.73], [3.08, 4.08, 36.72], [2.05, 0.39, 36.11], [0.48, 2.36, 35.9], [0.99, 7.11, 35.78], [4.12, 5.38, 35.62], [1.44, 4.41, 35.59], [3.67, 2.69, 35.43], [3.16, 7.44, 35.31], [4.74, 0.12, 35.1], [3.08, 1.07, 34.49], [0.4, 5.72, 34.49], [1.43, 2.03, 33.87], [3.01, 4.0, 33.66], [2.5, 8.74, 33.54], [4.73, 7.02, 33.38], [2.05, 6.05, 33.35], [5.18, 4.33, 33.2], [0.32, 9.08, 33.07], [4.11, 1.76, 32.87], [0.4, 2.7, 32.25], [3.08, 7.36, 32.23], [1.99, 3.69, 31.67], [0.46, 5.68, 31.48], [0.97, 1.07, 31.3], [4.16, 8.62, 31.16], [1.47, 7.7, 31.06], [3.64, 5.95, 31.0], [3.15, 1.35, 30.94], [4.64, 3.39, 30.72], [3.02, 4.32, 30.11], [0.43, 8.95, 29.87], [1.41, 5.26, 29.49], [3.06, 7.19, 29.15], [2.38, 2.69, 29.17], [4.71, 1.04, 29.11], [2.17, 9.28, 28.8], [5.18, 7.54, 28.66], [0.19, 3.11, 28.73], [4.1, 5.01, 28.43], [0.54, 5.96, 27.93], [3.17, 1.35, 28.07], [2.18, 6.63, 27.16], [0.84, 4.27, 26.95], [3.98, 2.51, 26.96], [2.93, 4.56, 26.48]], "relaxed_positions_A": [[0.0, 9.29, 7.05], [3.94, 2.27, 7.43], [1.43, 2.28, 7.42], [2.67, 0.1, 7.41], [2.68, 1.55, 7.96], [5.36, 9.28, 9.36], [0.0, 3.1, 9.36], [2.68, 1.54, 9.5], [5.36, 9.29, 10.89], [1.42, 3.92, 11.4], [3.94, 3.91, 11.4], [0.0, 1.46, 11.4], [2.68, 1.55, 11.93], [0.0, 3.1, 13.48], [1.26, 0.73, 14.02], [4.11, 0.73, 14.02], [2.68, 3.19, 14.02], [2.68, 4.64, 14.54], [0.0, 3.1, 15.91], [2.68, 1.55, 15.99], [2.68, 4.64, 16.07], [0.0, 3.1, 17.44], [4.11, 2.37, 17.97], [1.26, 2.37, 17.97], [0.0, 4.55, 17.97], [2.68, 4.64, 18.51], [2.68, 1.55, 20.06], [1.26, 3.83, 20.63], [4.11, 3.83, 20.51], [5.36, 1.64, 20.6], [5.35, 3.1, 21.1], [2.53, 1.65, 22.46], [0.1, 9.23, 22.6], [5.23, 3.13, 22.62], [2.69, 1.58, 23.98], [1.49, 0.83, 24.61], [3.96, 0.84, 24.39], [2.69, 3.03, 24.55], [0.07, 2.88, 24.99], [2.68, 4.64, 7.05], [1.26, 6.91, 7.43], [4.12, 6.93, 7.42], [5.35, 4.75, 7.41], [5.36, 6.19, 7.96], [2.68, 4.64, 9.36], [2.68, 7.75, 9.36], [5.36, 6.18, 9.5], [2.68, 4.64, 10.89], [4.1, 8.56, 11.4], [1.26, 8.56, 11.4], [2.68, 6.1, 11.4], [5.36, 6.19, 11.93], [2.68, 7.74, 13.48], [3.94, 5.37, 14.02], [1.42, 5.37, 14.02], [0.0, 7.84, 14.02], [5.36, 9.29, 14.54], [2.68, 7.74, 15.91], [5.36, 6.19, 15.99], [5.36, 9.29, 16.07], [2.68, 7.74, 17.44], [1.42, 7.02, 17.97], [3.94, 7.02, 17.97], [2.68, 9.19, 17.97], [0.0, 9.29, 18.51], [5.36, 6.19, 20.06], [3.94, 8.47, 20.64], [1.42, 8.46, 20.54], [2.67, 6.29, 20.61], [2.66, 7.75, 21.12], [5.17, 6.14, 22.56], [2.83, 4.64, 22.56], [2.56, 7.78, 22.65], [0.05, 6.17, 24.08], [4.25, 5.37, 24.78], [1.4, 5.52, 24.45], [5.36, 7.61, 24.61], [2.64, 7.89, 25.08], [0.24, 2.02, 48.91], [1.04, 4.08, 48.99], [3.39, 2.04, 48.84], [5.0, 9.18, 48.51], [3.33, 0.43, 47.81], [0.45, 5.2, 47.72], [1.38, 1.57, 47.15], [2.85, 3.37, 47.06], [2.53, 8.24, 47.04], [4.85, 6.49, 46.82], [2.02, 5.44, 46.69], [5.04, 3.76, 46.67], [0.42, 8.56, 46.54], [4.08, 1.25, 46.23], [0.34, 2.18, 45.58], [3.12, 6.8, 45.85], [1.95, 3.16, 45.02], [0.47, 5.14, 44.82], [0.95, 0.55, 44.7], [4.15, 8.1, 44.63], [1.49, 7.16, 44.57], [3.65, 5.42, 44.44], [3.13, 0.81, 44.25], [4.67, 2.83, 44.06], [3.07, 3.79, 43.48], [0.39, 8.44, 43.48], [1.42, 4.75, 42.86], [2.99, 6.72, 42.66], [2.48, 2.17, 42.54], [4.71, 0.46, 42.37], [2.03, 8.77, 42.35], [5.17, 7.05, 42.19], [0.31, 2.51, 42.07], [4.1, 4.48, 41.86], [0.39, 5.43, 41.24], [3.07, 0.79, 41.24], [2.04, 6.39, 40.63], [0.47, 8.36, 40.42], [0.98, 3.81, 40.3], [4.11, 2.09, 40.13], [1.43, 1.12, 40.11], [3.66, 8.69, 39.95], [3.15, 4.14, 39.83], [4.72, 6.12, 39.62], [3.07, 7.07, 39.0], [0.39, 2.43, 39.0], [1.42, 8.02, 38.39], [2.99, 0.71, 38.18], [2.48, 5.45, 38.06], [4.71, 3.73, 37.89], [2.03, 2.76, 37.87], [5.17, 1.04, 37.71], [0.31, 5.79, 37.59], [4.1, 7.75, 37.38], [0.39, 8.71, 36.77], [3.07, 4.07, 36.76], [2.04, 0.38, 36.15], [0.47, 2.34, 35.94], [0.98, 7.09, 35.82], [4.11, 5.37, 35.66], [1.43, 4.4, 35.63], [3.66, 2.68, 35.47], [3.15, 7.42, 35.35], [4.72, 0.1, 35.14], [3.07, 1.06, 34.53], [0.39, 5.71, 34.52], [1.42, 2.01, 33.91], [2.99, 3.98, 33.7], [2.48, 8.73, 33.58], [4.71, 7.01, 33.42], [2.03, 6.04, 33.39], [5.17, 4.32, 33.24], [0.31, 9.06, 33.11], [4.1, 1.74, 32.9], [0.39, 2.69, 32.28], [3.07, 7.36, 32.25], [2.0, 3.7, 31.69], [0.45, 5.66, 31.51], [0.98, 1.05, 31.33], [4.17, 8.64, 31.18], [1.46, 7.66, 31.1], [3.66, 5.95, 31.0], [3.14, 1.34, 30.95], [4.65, 3.38, 30.73], [3.03, 4.32, 30.11], [0.43, 8.95, 29.87], [1.4, 5.28, 29.48], [3.05, 7.2, 29.17], [2.37, 2.68, 29.16], [4.68, 1.06, 29.11], [2.16, 9.27, 28.85], [5.17, 7.56, 28.66], [0.18, 3.12, 28.71], [4.09, 5.01, 28.43], [0.52, 5.98, 27.9], [3.15, 1.34, 28.03], [2.19, 6.64, 27.16], [0.87, 4.23, 26.94], [3.98, 2.55, 26.96], [2.93, 4.57, 26.47]], "largest_force_eV_per_A": 0.034}, "notes_on_the_results": {"warnings": ["YFeO₃'s bare levels, and so the dipole, are those of its partly filled plane, and may be far from a real surface's. So may the line-up, where the crystals hardly bond."]}, "run_times": ["structure search with the learned potential PET-MAD and D3 (178 atoms): 622 s on 16 vCPUs (AMD EPYC).", "r²SCAN+rVV10 potentials and edges of a bulk crystal in our DFT code, 2 runs (13 to 20 atoms): 6 to 20 s each on 16 vCPUs (AMD EPYC, Intel Xeon).", "HSE06 band edges of a bulk crystal in our DFT code, 2 runs (13 to 20 atoms): 11 to 21 s each on 16 vCPUs (AMD EPYC).", "r²SCAN+rVV10 relaxation of a slab in our DFT code, 5 runs (78 to 178 atoms): 75 to 922 s each on 16 vCPUs (AMD EPYC).", "r²SCAN+rVV10 single point of a slab in our DFT code, 5 runs (78 to 178 atoms): 22 to 372 s each on 16 vCPUs (AMD EPYC, Intel Xeon)."]}